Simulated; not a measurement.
{"reaction": "RuO4 + SiH(NH2)3 → RuH(O)3(OSi(NH2)3)", "site": "SiH(NH2)3 stands for a hydride on nitride. The surface is silicon nitride.", "what": "Addition across Ru=O.", "about": "In area-selective deposition, unwanted growth often starts at a few sites or flaws of the surface that should stay bare. This is one first reaction at such a site, of a precursor, a fragment of one, an inhibitor, a co-reactant or a by-product. The second reactant is a small molecule that stands for one site of a surface, and its other groups only cap the bonds that would go on into the solid. It's free in the gas, so it lacks the solid's stiffness, crowding and neighbouring sites, and a cap that bends round and binds can set a value or a trend. Each molecule is taken as a monomer, though some dimerise, as many of Al's do. The entropies and rates are those of two free molecules, so they don't give a chance of sticking to a surface. The reaction was listed by rule, so the same pair may react faster in another way, and its molecules may never have been made. A complex may be held by a cap, and needn't be the lowest. Formulas show which atoms were joined at the start, and no multiple bonds.", "method": {"program": "PySCF 2.15.1, in Gaussian basis sets with density fitting. Elements beyond Kr have scalar-relativistic core potentials, and lighter ones no relativity.", "search": "The learned potential OrbMol-v2 searched each molecule's shapes, conformers and spins. It sought the path from random guesses with the bonds half made, and by drawing the free molecules together, and followed each saddle down on both sides. Isomers of one complex are taken to interconvert freely.", "structures": "The lowest few forms of each molecule and the lowest path's saddles were relaxed in ωB97X-D3(BJ), in def2-TZVP with def2-SVP on C and H. So were that path's intermediates, and the reactants' complex and the deepest one where the potential binds them by over 34 kJ/mol, in one whole spin. That functional also gave the harmonic vibrations (by finite differences), the dipoles, the Mayer bond orders and the Hirshfeld charges, whose free atoms are spherical, spin-restricted Hartree–Fock ones."}, "no_result": "No minimum was found in which RuH(O)3(OSi(NH2)3) stays as it's written. In ωB97X-D3(BJ) its one start relaxed to a form in which a new H–N bond has formed and a ligand has left the Ru. So no path was sought.", "run_times": ["search over shapes, conformers and spins, with the learned potential OrbMol-v2, 3 runs (5 to 16 atoms): 20 to 49 s each on 4 vCPUs (AMD EPYC, Intel Xeon).", "ωB97X-D3(BJ) relaxations and vibrations, and single points in four functionals, in PySCF, 3 runs (5 to 11 atoms): 147 to 1,691 s each on 8 vCPUs (AMD EPYC).", "ωB97X-D3(BJ) relaxations and vibrations, and single points in four functionals, in PySCF (16 atoms): 1,209 s on 16 vCPUs (AMD EPYC)."]}